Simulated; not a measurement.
{"formula": "Ta2Ru3Ga", "space_group": "P4/mmm", "property": "Bader charges", "method": {"name": "r²SCAN, with Bader's analysis of the density", "program": "our DFT code", "known_error": "In our tests on over 100 crystals, our DFT code's and VASP's mean charges of an element differed by 0.01 e in the median, and by about 0.3 e at most, in perchlorates, where our DFT code's match a calculation with all the electrons."}, "notes": ["Sites are numbered by element in the order of the structure's list, and are given only where an element's atoms differ by 0.05 e or more.", "A Bader charge is not an oxidation state: in a salt it's usually smaller, and in an alloy it also counts how the atoms share the space.", "Our own script averages the atoms' charges, and gives any maximum of the density on a bond between two like atoms of a non-metal or metalloid to those atoms.", "Electrons between the atoms, as in an electride, count as an atom's unless the density has a maximum there.", "The values leave out spin–orbit coupling.", "The remaining notes are on the crystal's structure and ground state.", "The magnetic orders were compared without spin–orbit coupling, which is strong on Ru, and can change which is lowest."], "caution": "The crystal's structure or ground state is in some doubt; see the notes after the results.", "values": {"mean_charges_e": {"Ta": 1.29, "Ru": -1.0, "Ga": 0.41}, "charges_of_unlike_sites_e": {"Ru1": -1.17, "Ru2": -0.91}, "mean_basin_volumes_Å3": {"Ta": 12.9, "Ru": 17.4, "Ga": 11.9}}, "structure": {"cell": {"a": 3.136, "c": 9.151}, "sites": [["Ta", "2g", 0, 0, 0.1737], ["Ru", "1c", 0.5, 0.5, 0], ["Ru", "2h", 0.5, 0.5, 0.3385], ["Ga", "1b", 0, 0, 0.5]], "relaxed_in": "r²SCAN", "starting_structure": "a guess, made by putting other elements into a known structure and scaling its cell"}, "ground_state": {"method": "r²SCAN", "program": "our DFT code", "energy_above_hull_meV_per_atom": 92, "magnetic_order": "antiferromagnetic", "kind_of_order_is_decided_in_this_method": false}, "notes_on_the_results": {"notes": ["The remaining notes are on the crystal's structure and ground state.", "The magnetic order is undecided, since the lowest states are too close to rank with confidence. DFT often gives a metal weak moments that the real one lacks, so this one's may not be real."]}, "run_times": {"this_property": ["Our DFT code, r²SCAN single point with Bader charges (12 atoms, 484 k-points, spin-polarised): 35 s on 16 vCPUs (AMD EPYC)."]}}